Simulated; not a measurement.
{"property": "how strain changes a point defect's energies", "host": "α-quartz", "formula": "SiO2", "defect": "Hf on a site of Si paired with a vacancy of Si", "symbol": "Hf_Si–v_Si", "method": "Plane-wave PAW DFT, in a supercell of 144 sites with one k-point away from Γ, Gaussian smearing of 0.01 eV and no symmetry, at 0 K and without vibrations, dispersion or spin–orbit coupling. Each charge starts from its own lowest site, structure and spin, which a search of many sites, rebonded shapes and random moves had found in r²SCAN and HSE06, without strain and with an older build. HSE06 relaxed the atoms to 0.005 eV/Å without strain, and to 0.01 at each strain of the series. DD-r²SCAN and r²SCAN each moved the atoms again, without strain. Each method has its own lattice and elastic constants, and its cutoff's middle is 510 eV in HSE06, 570 eV in DD-r²SCAN and 570 eV in r²SCAN. DD-r²SCAN is a dielectric-dependent global hybrid on r²SCAN, whose 41.7% of exact exchange is the inverse of r²SCAN's optical permittivity. G₀W₀ gives only the slope of the host's gap, on r²SCAN's orbitals and lattice and among 4×4×2 k-points, and warned that its gap or screening isn't converged. Each relaxed cell was searched for lower electronic states. A strained one starts from the unstrained structure and magnetic order, so another form may come lower under strain. Dipoles come from the stress less the perfect supercell's, averaged over the defect's own symmetry.", "known_error": "Against measurements, and as a share of their mean size, HSE06 missed the volumes of 12 dopants in Si, Ge, GaAs and diamond by 20% on average, the pressure shifts of 16 levels in Si, Ge, GaAs and InP by 19%, and the traceless dipoles of 6 defects in Si and diamond by 26%, with every clear sign right. Most of those levels' shifts are largely the band's own. No other host was checked, and so no oxide or nitride.", "definitions": "Strain and stress are positive in tension. The conventional cell's a lies along x and its b in the plane of x and y, and tensors are listed as xx, yy, zz, yz, xz and xy. The elastic dipole is minus the formation energy's slope in the strain, with the atoms' chemical potentials fixed. The relaxation volume is that energy's slope in the pressure, where 1 Å³ is 6.24 meV/GPa. It's the crystal's change of volume at a fixed number of sites. An atom's listed neighbours are only its nearest, and may leave out bonds that are over about a tenth longer. So these volumes and the series leave out the new site that a vacancy's atom may take elsewhere, which its formation volume and enthalpy would include. Under biaxial strain the crystal is a film on the named plane with a free face, and under uniaxial stress a bar along the named direction with free sides, both by linear elasticity. Slopes are for the printed orientation under each equivalent plane or direction. The series takes at each sign the one that lowers the energy most, as if the defect could turn. The values hold only for the printed form and its copies under the host's symmetry. Any form on an unlike site or along an unlike bond wasn't strained, though it can lie close in energy and have slopes of the other sign.", "notes": ["In this host relaxation volumes, and the slopes that follow from them, can depend on the supercell's size. In r²SCAN a larger supercell changed 5 of 14 tested states' relaxation volumes in this host by 12 to 26%.", "By the search it can also take the charge -4, -1 and +1, at which it wasn't strained.", "In HSE06 even the far atoms around the charge 0 moved by a mean 0.10 Å, so its dipole probably depends on the supercell.", "The series has no value for the charge 0 at a biaxial strain of +2%, since the whole supercell distorted, so the strained host may not be stable around it."], "host_crystal": {"space_group": "P3_221", "a_b_c_Å": {"HSE06": [4.982, 4.982, 5.467], "DD-r²SCAN": [4.904, 4.904, 5.392], "r²SCAN": [4.919, 4.919, 5.416]}, "volume_per_atom_Å3": {"HSE06": 13.06, "DD-r²SCAN": 12.48, "r²SCAN": 12.61}, "bulk_modulus_GPa": {"HSE06": 32, "DD-r²SCAN": 36, "r²SCAN": 38}, "elastic_constants_in_HSE06_GPa": {"C11": 87, "C12": -3, "C13": 7, "C14": 20, "C24": -20, "C33": 94, "C44": 55, "C56": 20, "C66": 45}, "band_gap_eV": {"HSE06": 7.7, "DD-r²SCAN": 10.63, "r²SCAN": 6.61}, "gap_under_pressure_meV_per_GPa": {"HSE06": 105.0, "DD-r²SCAN": 129.0, "r²SCAN": 93.1, "G₀W₀": 77.2}}, "states": [{"charge": 0, "net_spin_μB": 0, "structure_in_HSE06": {"point_group_within_0.1_Å": "1", "in_words": "One Hf lies between the sites, with 4 O at 1.89 to 2.05 Å and 1 O at 2.59 Å. One O lies between the sites, with 1 Si at 1.60 Å and 1 Hf at 2.05 Å. One O lies between the sites, with 2 O at 1.41 to 1.43 Å. A site of O, which in the perfect crystal has 2 neighbours at a mean 1.61 Å, is empty, with 1 Si at 1.55 Å from its middle. A site of Si, which in the perfect crystal has 4 neighbours at a mean 1.61 Å, is empty, with 1 O at 1.51 Å and 2 O at 1.71 to 1.78 Å from its middle. In all, the count of empty sites is 4, and that of guests and atoms off their own sites 3. The host's other largest moves are O by 0.66 Å, O by 0.46 Å, O by 0.45 Å and O by 0.44 Å.", "nearest_atoms_Å": ["O -0.81 -0.77 -0.79", "Hf 0.56 -0.81 0.75", "O 0.40 1.66 0.01", "O -0.91 1.66 0.60", "O 0.25 1.70 -1.40", "O 2.21 -0.57 1.93", "Si -1.34 -1.52 -2.10", "O -0.45 -1.52 2.21", "O 1.25 -2.43 0.05", "O -2.53 -0.82 -3.00"]}, "Bader_charges_and_volumes_in_HSE06": "Hf +2.79 e and 12.2 Å³; O -1.54 e and 18.1 Å³; O -0.12 e and 11.1 Å³; the perfect host's O -1.68 e and 18.2 Å³; the perfect host's Si +3.35 e and 2.7 Å³", "elastic_dipole_eV": {"HSE06": [1.9, 3.1, -4.8, 2.9, -1.7, 1.8], "DD-r²SCAN": [2.8, 2.1, -4.7, 3.9, -1.6, 1.6], "r²SCAN": [3.2, 2.1, -4.0, 4.0, -2.1, 1.6]}, "relaxation_volume_Å3": {"HSE06": 2.1, "DD-r²SCAN": 1.9, "r²SCAN": 3.4}, "slopes_of_the_formation_energy": {"meV_per_%_of_biaxial_strain": {"(0 0 1)": {"HSE06": -57, "DD-r²SCAN": -56, "r²SCAN": -62}}, "meV_per_%_of_strain_under_uniaxial_stress": {"[1 0 0]": {"HSE06": -10, "DD-r²SCAN": -12, "r²SCAN": -18}, "[1 1 0]": {"HSE06": -58, "DD-r²SCAN": -52, "r²SCAN": -52}, "[0 1 0]": {"HSE06": -14, "DD-r²SCAN": -8, "r²SCAN": -7}}}}], "agreement_of_the_methods": "Each of the defect's volumes and slopes has 3 methods. Of the 5 that aren't close to zero, they agree on every sign, and their range is a median 45% of the largest size.", "series_in_HSE06": {"hydrostatic_pressure": {"volume_change_%": [-1.5, 0.0, 1.5], "pressure_GPa": [0.52, 0.0, -0.45], "band_gap_eV": [7.754, 7.702, 7.649], "charge_0": {"change_in_formation_energy_meV": [5, 0, -6], "mean_distance_from_Hf_to_its_4_nearest_O_Å": [1.976, 1.976, 1.977], "mean_distance_from_an_empty_site_of_Si_to_its_neighbours_less_any_that_has_left_its_site_Å": [1.663, 1.667, 1.675]}}, "biaxial_strain_on_(0 0 1)": {"strain_%": [-2.0, -1.0, 0.0, 1.0, 2.0], "stress_GPa": [-1.82, -0.88, 0.0, 0.78, 1.53], "volume_change_per_unit_strain": 1.85, "band_gap_eV": [7.834, 7.768, 7.702, 7.633, 7.55], "charge_0": {"change_in_formation_energy_meV": [103, 54, 0, -62, null], "mean_distance_from_Hf_to_its_4_nearest_O_Å": [1.98, 1.978, 1.976, 1.975, null], "mean_distance_from_an_empty_site_of_Si_to_its_neighbours_less_any_that_has_left_its_site_Å": [1.656, 1.66, 1.667, 1.681, null]}}, "uniaxial_stress_along_[1 0 0]_unless_another_is_named": {"strain_%": [-1.0, 0.0, 1.0], "stress_GPa": [-0.8, 0.0, 0.8], "volume_change_per_unit_strain": 0.89, "band_gap_eV": [7.733, 7.702, 7.657], "charge_0": {"direction": ["[1 0 0]", null, "[1 1 0]"], "change_in_formation_energy_meV": [11, 0, -61], "mean_distance_from_Hf_to_its_4_nearest_O_Å": [1.976, 1.976, 1.975], "mean_distance_from_an_empty_site_of_Si_to_its_neighbours_less_any_that_has_left_its_site_Å": [1.66, 1.667, 1.67]}}}, "run_times": ["HSE06 relaxation and search for lower states of the perfect supercell, in the DFT code (144 atoms): 24 s on one H200.", "HSE06 relaxation and search for lower states, in the DFT code (143 atoms): 28 s on one H100.", "HSE06 relaxations and searches for lower states under strain of the perfect supercell, in the DFT code, 2 runs (144 atoms): 36 to 37 s each on one H100.", "HSE06 relaxations and searches for lower states under strain of the perfect supercell, in the DFT code, 2 runs (144 atoms): 39 to 68 s each on one H200.", "HSE06 relaxations and searches for lower states under strain, in the DFT code (143 atoms): 166 s on one H100.", "DD-r²SCAN relaxation and search for lower states of the perfect supercell, in the DFT code (144 atoms): 47 s on one H200.", "DD-r²SCAN relaxation and search for lower states, in the DFT code (143 atoms): 51 s on one H100.", "r²SCAN relaxation and search for lower states of the perfect supercell, in the DFT code (144 atoms): 97 s on 8 vCPUs (AMD EPYC).", "r²SCAN relaxation and search for lower states, in the DFT code (143 atoms): 262 s on 8 vCPUs (AMD EPYC 9755)."]}